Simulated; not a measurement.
{"formula": "Ca3PdZn3", "space_group": "C2/m", "property": "Bader charges", "method": {"name": "r²SCAN, with Bader's analysis of the density", "program": "our DFT code", "known_error": "In our tests on over 100 crystals, our DFT code's and VASP's mean charges of an element differed by 0.01 e in the median, and by about 0.3 e at most, in perchlorates, where our DFT code's match a calculation with all the electrons."}, "notes": ["Sites are numbered by element in the order of the structure's list, and are given only where an element's atoms differ by 0.05 e or more.", "A Bader charge is not an oxidation state: in a salt it's usually smaller, and in an alloy it also counts how the atoms share the space.", "Our own script averages the atoms' charges, and gives any maximum of the density on a bond between two like atoms of a non-metal or metalloid to those atoms.", "Electrons between the atoms, as in an electride, count as an atom's unless the density has a maximum there."], "structure": {"cell": {"a": 10.682, "b": 4.363, "c": 14.966, "beta": 108.88}, "sites": [["Ca", "4i", 0.0348, 0, 0.3881], ["Ca", "4i", 0.1085, 0, 0.9214], ["Ca", "4i", 0.2558, 0, 0.2392], ["Pd", "4i", 0.2594, 0, 0.6054], ["Zn", "4i", 0.3589, 0, 0.4629], ["Zn", "4i", 0.4038, 0, 0.9219], ["Zn", "4i", 0.446, 0, 0.7648]], "relaxed_in": "r²SCAN", "starting_structure": "a guess, made by putting other elements into a known structure and scaling its cell"}, "values": {"mean_charges_e": {"Ca": 1.33, "Pd": -1.3, "Zn": -0.9}, "charges_of_unlike_sites_e": {"Ca1": 1.36, "Ca2": 1.3, "Ca3": 1.32, "Zn1": -0.28, "Zn2": -1.31, "Zn3": -1.1}, "mean_basin_volumes_Å3": {"Ca": 16.1, "Pd": 28.3, "Zn": 29.5}}, "ground_state": {"method": "r²SCAN", "program": "our DFT code", "energy_above_hull_meV_per_atom": 23, "magnetic_order": "none"}, "run_times": {"this_property": ["Our DFT code, r²SCAN single point with Bader charges (14 atoms, 288 k-points): 21 s on 16 vCPUs (AMD EPYC)."]}}